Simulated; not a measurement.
{"title": "Ordered monolayers of R–C≡CH (R = octadecyl) on bare Ag(111)", "method": "Plane-wave PAW DFT in VASP 6.6.1, at 0 K with no vibrations. rev-vdW-DF2 relaxed the structures, and r²SCAN+rVV10, optB88-vdW and BEEF-vdW are single points on those. The three vdW-DFs use VASP's recommended PAW datasets at 500 eV, and r²SCAN+rVV10 harder ones at 600 eV. The single points have real-space projectors, a dipole correction and on a metal a finer mesh of k-points than the relaxations. Smearing is Gaussian, of 0.15 eV on a metal and otherwise 0.03, and energies are extrapolated to none. At each density, rigid molecules with extended chains were packed from random starts, the learned potential PET-MAD-S with D3 relaxed and varied the best of those, and DFT relaxed the lowest few. The free molecule is the lowest of up to four conformers, with its chain extended.", "known_errors": "This kind of calculation missed our marks against measured monolayers, each of which was compared at its measured density, or else at the one with the lowest energy per molecule. For 33 layers the change of work function was off by 0.5 to 0.6 eV (69 to 87%, by the functional), mostly too negative, which is about as poor as guessing one value. Only 8 of those were measured from a clean face, and there rev-vdW-DF2 was off by 0.4 eV (56%). The tilts of 22 were off by 23° (109%), mostly too large. The thicknesses of 13 were off by 18%, and the densities of 18 by 19%, both mostly too small. The energies are unchecked. A second, harder search of 55 random layers found a packing over 0.1 eV lower for 3 of them, by up to 0.3 eV (16%). It moved their changes of work function, which depend strongly on the packing, by about 0.14 eV (12%) on average, and by up to 1.6 eV. Finer k-points moved 16 layers' energies by at most 0.02 eV (0.3% on average). The layer is a perfect crystal with at most three molecules in its cell, on a flat face. So small a cell can space the heads unevenly, which overstates a layer's crowding. A real layer has disordered chains, domains and pinholes, and may rebuild the face, as thiolates do on Cu, Ag and Au by binding adatoms. The search started from the stated form of the head, with acidic protons free to move, so another form may be lower. No barrier to forming the layer, or to its falling apart, was calculated. The energies leave out the entropy that a gas loses on binding, and any solvent, so they don't by themselves say which density forms. ", "face": {"name": "bare Ag(111)", "made": "The slab was cut from the bulk crystal, with 4 atomic layers. The lowest 2 are held at the bulk's places. It keeps the lattice constants of r²SCAN+rVV10, and was relaxed again in each layer's own cell."}, "molecule": {"formula": "C₂₀H₃₈", "smiles": "C#CCCCCCCCCCCCCCCCCCC", "R": "octadecyl"}, "equation": "R–C≡CH → RCC* + ½ H₂", "notation": "* marks what is on the face, and a negative energy is downhill from the clean face and the gas. A tilt is from the face's normal, and the thickness runs from the clean face's highest atom to each molecule's highest, both other than H, and is averaged over the cell's molecules. The change of work function is that of the vacuum level over the face, against that under the slab.", "layers": [{"molecules_per_nm²": 5.56, "area_per_molecule_Å²": 18.0, "molecules_in_the_cell": 2, "k_points": "6×9", "energy_of_the_equation_per_molecule_eV": {"rev-vdW-DF2": -1.54, "r²SCAN+rVV10": -1.71, "optB88-vdW": -2.17, "BEEF-vdW": -0.79}, "energy_per_area_in_rev-vdW-DF2_eV_per_nm²": -8.6, "change_of_work_function_eV": {"rev-vdW-DF2": -1.66, "r²SCAN+rVV10": -1.65, "optB88-vdW": -1.58, "BEEF-vdW": -1.45}, "work_function_of_the_clean_slab_eV": {"rev-vdW-DF2": 4.77, "r²SCAN+rVV10": 4.53, "optB88-vdW": 4.77, "BEEF-vdW": 4.65}, "tilt_of_each_tail_degrees": [18, 19], "thickness_Å": 24.3, "gauche_bonds_within_the_cell's_tails": 0, "each_molecule's_bonds_to_the_face_Å": ["C–Ag 2.15, C–Ag 2.40, C–Ag 2.66, C–Ag 2.68", "C–Ag 2.20, C–Ag 2.22, C–Ag 2.32"], "packings_relaxed_with_the_potential": 80, "DFT's_other_packings_above_it_eV_per_molecule": [0.0, 0.04]}, {"molecules_per_nm²": 4.63, "area_per_molecule_Å²": 21.6, "molecules_in_the_cell": 1, "k_points": "10×10", "energy_of_the_equation_per_molecule_eV": {"rev-vdW-DF2": -1.54, "r²SCAN+rVV10": -1.73, "optB88-vdW": -2.16, "BEEF-vdW": -0.78}, "energy_per_area_in_rev-vdW-DF2_eV_per_nm²": -7.1, "change_of_work_function_eV": {"rev-vdW-DF2": -1.6, "r²SCAN+rVV10": -1.59, "optB88-vdW": -1.56, "BEEF-vdW": -1.41}, "work_function_of_the_clean_slab_eV": {"rev-vdW-DF2": 4.77, "r²SCAN+rVV10": 4.53, "optB88-vdW": 4.78, "BEEF-vdW": 4.64}, "tilt_of_each_tail_degrees": [38], "thickness_Å": 20.4, "gauche_bonds_within_the_cell's_tails": 0, "each_molecule's_bonds_to_the_face_Å": ["C–Ag 2.19, C–Ag 2.34, C–Ag 2.38"], "packings_relaxed_with_the_potential": 58, "DFT's_other_packings_above_it_eV_per_molecule": [0.02, 0.07]}, {"molecules_per_nm²": 3.97, "area_per_molecule_Å²": 25.2, "molecules_in_the_cell": 2, "k_points": "4×9", "energy_of_the_equation_per_molecule_eV": {"rev-vdW-DF2": -1.5, "r²SCAN+rVV10": -1.7, "optB88-vdW": -2.12, "BEEF-vdW": -0.75}, "energy_per_area_in_rev-vdW-DF2_eV_per_nm²": -6.0, "change_of_work_function_eV": {"rev-vdW-DF2": -1.36, "r²SCAN+rVV10": -1.35, "optB88-vdW": -1.32, "BEEF-vdW": -1.19}, "work_function_of_the_clean_slab_eV": {"rev-vdW-DF2": 4.8, "r²SCAN+rVV10": 4.55, "optB88-vdW": 4.8, "BEEF-vdW": 4.67}, "tilt_of_each_tail_degrees": [48, 47], "thickness_Å": 17.9, "gauche_bonds_within_the_cell's_tails": 0, "each_molecule's_bonds_to_the_face_Å": ["C–Ag 2.18, C–Ag 2.30, C–Ag 2.37", "C–Ag 2.20, C–Ag 2.36, C–Ag 2.41"], "packings_relaxed_with_the_potential": 80, "DFT's_other_packings_above_it_eV_per_molecule": [0.0, 0.13]}], "between_the_densities": {"molecules_per_nm²_with_the_lowest_energy_per_molecule": {"rev-vdW-DF2": 5.56, "r²SCAN+rVV10": 4.63, "optB88-vdW": 5.56, "BEEF-vdW": 5.56}, "one_density_is_within_0.05_eV_of_the_lowest_in_every_method": true, "energy_of_each_added_molecule_eV": {"from 3.97 to 4.63 per nm²": {"rev-vdW-DF2": -1.8, "r²SCAN+rVV10": -1.9, "optB88-vdW": -2.4, "BEEF-vdW": -1.0}, "from 4.63 to 5.56 per nm²": {"rev-vdW-DF2": -1.6, "r²SCAN+rVV10": -1.6, "optB88-vdW": -2.2, "BEEF-vdW": -0.8}}, "note": "An added molecule's energy is a small difference between two layers, which magnifies their errors several times."}, "structure_of_one_layer": {"molecules_per_nm²": 4.63, "cell_Å": [[-4.324, 2.496, 0.0], [0.0, -4.993, 0.0], [0.0, 0.0, 54.0]], "atoms_Å": ["Ag -1.44 -0.83 1.00 held", "Ag 0.00 -1.66 3.35 held", "Ag -2.86 -0.01 5.75", "Ag -1.48 -0.81 8.13", "Ag -2.88 1.66 1.00 held", "Ag -1.44 0.83 3.35 held", "Ag -0.00 0.01 5.72", "Ag -2.88 1.69 8.09", "Ag 0.00 -3.33 1.00 held", "Ag -2.88 -1.66 3.35 held", "Ag -1.46 -2.50 5.73", "Ag -0.02 -3.36 8.07", "C -4.44 0.91 9.66", "C -3.98 0.34 10.65", "C -3.47 -0.37 11.82", "C -4.50 -1.33 12.44", "C -3.99 -1.94 13.74", "C -4.99 -2.90 14.40", "C -4.49 -3.48 15.72", "C -5.48 -4.43 16.38", "C -4.98 -4.99 17.72", "C -5.97 -5.95 18.38", "C -5.48 -6.50 19.72", "C -6.46 -7.46 20.38", "C -5.98 -7.99 21.73", "C -6.96 -8.95 22.40", "C -6.47 -9.48 23.74", "C -7.45 -10.43 24.42", "C -6.95 -10.94 25.78", "C -7.93 -11.89 26.47", "C -7.44 -12.37 27.84", "C -8.42 -13.31 28.53", "H -3.15 0.37 12.58", "H -2.56 -0.93 11.53", "H -5.44 -0.78 12.63", "H -4.74 -2.12 11.70", "H -3.74 -1.14 14.46", "H -3.04 -2.48 13.55", "H -5.23 -3.72 13.70", "H -5.95 -2.36 14.57", "H -4.26 -2.65 16.42", "H -3.53 -4.00 15.55", "H -6.44 -3.91 16.54", "H -5.70 -5.27 15.69", "H -4.77 -4.15 18.41", "H -4.01 -5.50 17.56", "H -6.17 -6.80 17.69", "H -6.94 -5.44 18.52", "H -4.51 -7.01 19.58", "H -5.27 -5.65 20.40", "H -6.67 -8.30 19.70", "H -7.44 -6.94 20.52", "H -5.77 -7.14 22.41", "H -5.01 -8.51 21.59", "H -7.17 -9.80 21.72", "H -7.93 -8.44 22.53", "H -5.50 -9.99 23.60", "H -6.27 -8.62 24.42", "H -8.42 -9.93 24.56", "H -7.65 -11.29 23.76", "H -5.98 -11.45 25.64", "H -6.75 -10.08 26.44", "H -8.91 -11.38 26.60", "H -8.13 -12.76 25.82", "H -7.23 -11.50 28.48", "H -6.46 -12.89 27.71", "H -9.39 -12.80 28.71", "H -8.63 -14.20 27.92", "H -8.04 -13.65 29.51"]}, "run_times": ["rev-vdW-DF2 relaxation of a molecule in VASP, with the learned potential PET-MAD-S choosing the steps (58 atoms): 592 s on 32 vCPUs (AMD EPYC).", "single points of a molecule in VASP, in rev-vdW-DF2, optB88-vdW, BEEF-vdW (58 atoms): 453 s on 32 vCPUs (Intel Xeon).", "single points of a molecule in VASP, in r²SCAN+rVV10 (58 atoms): 410 s on 32 vCPUs (AMD EPYC).", "rev-vdW-DF2 relaxation of a molecule in VASP, with the learned potential PET-MAD-S choosing the steps (2 atoms): 160 s on 8 vCPUs (AMD EPYC).", "single points of a molecule in VASP, in rev-vdW-DF2, optB88-vdW, BEEF-vdW (2 atoms): 206 s on 8 vCPUs (AMD EPYC).", "single points of a molecule in VASP, in r²SCAN+rVV10 (2 atoms): 183 s on 8 vCPUs (AMD EPYC).", "search over packings with the learned potential PET-MAD-S and D3, 2 runs (134 to 142 atoms): 599 to 793 s each on 32 vCPUs (AMD EPYC).", "rev-vdW-DF2 relaxation in VASP, with the learned potential PET-MAD-S choosing the steps, 9 runs (69 to 142 atoms): 1,443 to 5,796 s each on 32 vCPUs (AMD EPYC, Intel Xeon).", "rev-vdW-DF2 relaxation in VASP, with the learned potential PET-MAD-S choosing the steps, 6 runs (12 to 28 atoms): 462 to 1,442 s each on 16 vCPUs (AMD EPYC, Intel Xeon).", "single points in VASP, in rev-vdW-DF2, optB88-vdW, BEEF-vdW, 3 runs (69 to 142 atoms): 1,163 to 3,660 s each on 32 vCPUs (Intel Xeon).", "single points in VASP, in r²SCAN+rVV10, 6 runs (12 to 142 atoms): 1,249 to 6,741 s each on 32 vCPUs (AMD EPYC, Intel Xeon).", "single points in VASP, in rev-vdW-DF2, with spin, 3 runs (69 to 142 atoms): 806 to 1,270 s each on 32 vCPUs (AMD EPYC, Intel Xeon).", "single points in VASP, in rev-vdW-DF2, optB88-vdW, BEEF-vdW, 3 runs (12 to 28 atoms): 1,048 to 2,653 s each on 16 vCPUs (AMD EPYC).", "search over packings with the learned potential PET-MAD-S and D3 (69 atoms): 236 s on 16 vCPUs (AMD EPYC)."]}